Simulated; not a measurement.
{"series": "Core-level shifts of the host's atoms around a guest on a site of Zn next to W on a site of In in crystalline InGaZnO₄, with Ga and Zn ordered in rows", "what_changes": "the guest and the charge, and with them at times the shape or the kind of site", "about": "These values are gathered from the members' own records, and the series may have further members that aren't given here. A pair of members is compared in the methods that have both. The methods disagree on it if two put it in opposite orders, each by more than any stated margin, and it's otherwise too close to tell if one is within that margin. Signs are counted likewise. A percentage is null where the mean size is within the margin. Agreement between methods doesn't show that they're right.", "quantities": [{"quantity": "the O 1s shift of any O that is bonded to H, or else of the defect's own O, or else of the one whose bonds it changes most, or if our count of bonds finds none, of the one within 5.5 Å that has the largest initial-state shift, against its own site in the perfect crystal (or, if it's on none, the mean of the sites), in eV", "methods_and_checks": ["Each is a ΔSCF shift in VASP, with a whole core hole, on r²SCAN's structure in a cell of 168 sites, and is positive for a higher binding energy. A small v is a vacancy. This method missed its lab check: r²SCAN's shifts of hosts' atoms were a mean 56% off those measured for the same bonds at surfaces, at interfaces and in films, mostly too large at charged defects and too small at neutral ones, and its shifts of guests were 89% off. That of Si–H in silicon had the wrong sign, and no metal's line was checked."], "members": [{"member": "Li_Zn–W_In(+2)", "note": "The O is on or near a site of its own, 1.8 Å from the nearest part of the defect, and has 1 W at 1.84 Å, 1 Li at 2.22 Å and 2 In at 2.29 to 2.42 Å. The site of In that holds W is of kind 2 of 2, which has 6 O at 2.15 to 2.21 Å in the perfect crystal.", "r²SCAN": 1.27, "HSE06": 1.36, "PBEsol": 1.13}, {"member": "Mg_Zn–W_In(+3)", "note": "The O is on or near a site of its own, 1.9 Å from the nearest part of the defect, and has 1 W at 1.88 Å, 1 Mg at 2.09 Å and 1 In at 2.32 Å. The site of In that holds W is of kind 2 of 2, which has 6 O at 2.15 to 2.21 Å in the perfect crystal.", "r²SCAN": 1.59, "HSE06": 1.67, "PBEsol": 1.44}], "agreement": {"margin": 0.1, "all methods": {"on_each_member's_sign": {"agree": 2, "disagree": 0}, "on_each_pair's_order": {"agree": 1, "disagree": 0}}, "HSE06 against r²SCAN": {"on_each_member's_sign": {"agree": 2, "disagree": 0}, "on_each_pair's_order": {"agree": 1, "disagree": 0}, "mean_difference": 0.085, "mean_absolute_difference_as_percent_of_the_mean_size": 5.9, "mean_absolute_difference_in_changes_between_members_as_percent_of_their_mean_size": 3.1}, "PBEsol against r²SCAN": {"on_each_member's_sign": {"agree": 2, "disagree": 0}, "on_each_pair's_order": {"agree": 1, "disagree": 0}, "mean_difference": -0.145, "mean_absolute_difference_as_percent_of_the_mean_size": 10.1, "mean_absolute_difference_in_changes_between_members_as_percent_of_their_mean_size": 3.1}}}]}